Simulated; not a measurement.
{"subject": "Segregation of N to the Σ17 (530)[001] symmetric tilt boundary of W (bcc)", "series": ["Guests at the Σ17 (530)[001] symmetric tilt boundary of W (bcc), in which the guest changes", "N at the grain boundaries of W (bcc), in which the boundary changes", "N at the Σ17 (530)[001] symmetric tilt boundary of bcc metals, in which the host changes"], "method": "Plane-wave PAW r²SCAN, at a cutoff of 510 eV, with no spin–orbit coupling, zero-point energy or entropy. The periodic cell has 144 sites and one guest for every 0.88 nm² of the boundary, 9.5 Å from its images. Its size is fixed, and its second boundary, whose atoms are held, is 13.3 Å away. The learned potential PET-MAD proposed forms at the boundary from 62 starts. r²SCAN relaxed 8 of those forms, mostly the likeliest to be lowest. The perfect crystal, in a cell of 128 sites, was searched likewise. The starts had the guest both on sites and in holes, and an atom that it replaces goes to the perfect crystal. A guest beside a vacancy wasn't tried, and a large one may lie lower there. Relaxations ran to 0.015 eV/Å, looser than the program's default, on 4 k-points with a Gaussian smearing of 0.25 eV. Each energy is a single point on 25 k-points, at a smearing of 0.15 eV, with a search for lower electronic states, extrapolated to no smearing. In those the program solves a few k-points and interpolates to the rest, which isn't its default, and the search's trials take a coarser mesh. The other cells' meshes are about as dense. The other methods are such single points on r²SCAN's lowest structures, scaled to their own volume of W: PBEsol (480 eV, lengths × 0.9952) and RPBE (480 eV, lengths × 1.0091). Neighbours are an element's atoms up to 1.25 times as far as its nearest. A segregation energy is a form's energy less that of the guest's lowest form in the perfect crystal, so a negative one means that the boundary binds it. Whether the guest would dissolve or precipitate isn't tested.", "known_errors": "In our tests on 14 cases in metals, twice the area moved the lowest segregation energy by 0.04 eV on average (6% of the mean size, and at most 0.20 eV), and the change in the work of separation by 0.05 eV on average (5% of the mean size, and at most 0.39 eV). Harder searches on other potentials found a form over 0.05 eV lower, in the bulk or at the boundary, in none of 40 random cases, and on the faces in 1 of 40.", "lab_check": "This sort missed its lab check, of segregation energies in metals. Differences between guests' enthalpies in one metal were off by 0.43 eV, or 139% of their measured size. The median of three of our higher-energy boundaries stood for a polycrystal. Ours is the lowest site's energy at 0 K, while a measurement is made hot, and averages over many sites.", "clean_boundary": {"method": "r²SCAN", "crystal": "bcc", "sigma": 17, "disorientation_deg": 28.07, "energy_J_m2": 2.791, "excess_volume_A": 0.29, "work_of_separation_J_m2": 5.08, "roomiest_hole_radius_A": 2.07, "roomiest_hole_radius_in_the_bulk_A": 1.77, "repeat_in_coincidence_cells": 1, "found_by": "A search of 1,990 trials on interatomic potentials, ranked by the learned PET-MAD, varied the grains' slide, the boundary's number of atoms and its repeat, at the crystal's composition. r²SCAN relaxed the lowest candidates, and this is the lowest of those that ended soundly, or the simplest that ties with it. Another form lies within 3% of its energy."}, "in_the_perfect_crystal": [{"form": "interstitial", "r²SCAN": {"nearest_site_of_the_clean_cell_A": 1.58, "guest_to_neighbours_A": {"W": [1.91, 1.91, 2.21, 2.21, 2.21, 2.21]}, "guest_Voronoi_volume_A3": 9.4, "largest_move_of_the_host_A": 0.33, "guest_Bader_charge_e": -1.66}}, {"form": "in place of W", "r²SCAN": {"site_without_the_guest": {"neighbours": "14 W at a mean 2.92 Å", "Voronoi_volume_A3": 15.9}, "guest_off_that_site_A": 1.36, "guest_to_neighbours_A": {"W": [2.04, 2.14, 2.14, 2.14, 2.14]}, "guest_Voronoi_volume_A3": 13.1, "largest_move_of_the_host_A": 0.23, "guest_Bader_charge_e": -1.5, "above_the_lowest_eV": 0.93}}], "at_the_boundary": [{"form": "interstitial, 1.6 Å from the plane", "such_places_per_nm2": 6.83, "r²SCAN": {"nearest_site_of_the_clean_cell_A": 1.36, "guest_to_neighbours_A": {"W": [2.02, 2.07, 2.11, 2.11, 2.25, 2.34]}, "guest_Voronoi_volume_A3": 10.4, "largest_move_of_the_host_A": 0.76, "guest_Bader_charge_e": -1.62, "segregation_energy_eV": -2.59}}, {"form": "interstitial, 1.0 Å from the plane", "such_places_per_nm2": 6.83, "r²SCAN": {"nearest_site_of_the_clean_cell_A": 1.99, "guest_to_neighbours_A": {"W": [2.06, 2.11, 2.11, 2.12, 2.12]}, "guest_Voronoi_volume_A3": 10.6, "largest_move_of_the_host_A": 0.13, "guest_Bader_charge_e": -1.57, "segregation_energy_eV": -2.58}}, {"form": "interstitial, 1.1 Å from the plane", "such_places_per_nm2": 6.83, "r²SCAN": {"nearest_site_of_the_clean_cell_A": 1.59, "guest_to_neighbours_A": {"W": [2.02, 2.07, 2.09, 2.1, 2.21]}, "guest_Voronoi_volume_A3": 11.6, "largest_move_of_the_host_A": 0.71, "guest_Bader_charge_e": -1.54, "segregation_energy_eV": -2.51}}, {"form": "interstitial, on the plane", "such_places_per_nm2": 6.83, "r²SCAN": {"nearest_site_of_the_clean_cell_A": 1.84, "guest_to_neighbours_A": {"W": [2.02, 2.07, 2.08, 2.16, 2.2]}, "guest_Voronoi_volume_A3": 10.7, "largest_move_of_the_host_A": 0.22, "guest_Bader_charge_e": -1.54, "segregation_energy_eV": -2.47}}, {"form": "interstitial, 0.7 Å from the plane", "such_places_per_nm2": 6.83, "r²SCAN": {"nearest_site_of_the_clean_cell_A": 1.73, "guest_to_neighbours_A": {"W": [2.03, 2.06, 2.08, 2.08, 2.12]}, "guest_Voronoi_volume_A3": 10.8, "largest_move_of_the_host_A": 0.31, "guest_Bader_charge_e": -1.55, "segregation_energy_eV": -2.44}}, {"form": "off its site, 0.7 Å from the plane, with one W site left empty 2.8 Å away", "such_places_per_nm2": 6.83, "r²SCAN": {"site_without_the_guest": {"neighbours": "8 W at a mean 2.75 Å", "Voronoi_volume_A3": 16.5}, "guest_off_that_site_A": 2.81, "guest_to_neighbours_A": {"W": [2.0, 2.06, 2.07, 2.1, 2.11]}, "guest_Voronoi_volume_A3": 11.5, "largest_move_of_the_host_A": 0.32, "guest_Bader_charge_e": -1.57, "segregation_energy_eV": -1.41}}], "lowest_form": {"segregation_energy_eV": {"r²SCAN": -2.59, "PBEsol": -2.49, "RPBE": -2.37}, "agreement": "The methods agree on the sign. In r²SCAN, PBEsol and RPBE the boundary binds the guest. They span 0.22 eV, or 8% of the largest."}, "cohesion": {"method": "The cell is parted at the weakest cut that was found for the clean boundary (others may be as weak) by 13 Å of vacuum, with a dipole correction, and relaxed. The change in the work of separation is the guest's energy on the faces less that in its lowest form at the boundary (Rice and Wang's measure), so a positive one strengthens it and a negative one embrittles it. This is ideal brittle parting, with no plasticity, and it matters only as far as the guest gathers there. r²SCAN relaxed 3 of the potential's forms on the faces.", "lab_check": "This sort passed its lab check, of the sign of a guest's effect on cohesion in metals. Most of those measurements are loose, and the size of the change is unchecked.", "with_the_guest_in_its_lowest_form_on_or_just_under_either_face": {"form": "added, 1.1 Å beyond the outermost plane of a face", "r²SCAN": {"guest_to_neighbours_A": {"W": [1.94, 1.94, 2.14]}, "largest_move_of_the_host_A": 0.12, "guest_Bader_charge_e": -1.35, "change_in_work_function_eV": 0.22, "segregation_energy_eV": -3.87}, "change_in_work_of_separation_eV_per_guest": {"r²SCAN": -1.28, "PBEsol": -1.15, "RPBE": -1.41}, "at_this_coverage": {"r²SCAN": {"J_m2": -0.23, "percent_of_the_clean_work": -4.6}}, "agreement": "The methods agree on the sign. In r²SCAN, PBEsol and RPBE it lowers the work of separation of the boundary. They span 0.26 eV, or 18% of the largest."}, "with_the_guest_left_where_that_cut_finds_it": "the same form"}, "structure": {"about": "The lowest form at the boundary, relaxed in r²SCAN, in Å, from the guest outwards. The boundary is normal to z.", "cell": [[9.507, 0.0, 0.0], [4.753, 9.239, 0.0], [0.0, 0.0, 26.667]], "atoms": "N 0.00 0.00 0.00; W -0.39 -1.32 1.48; W 0.12 1.73 -1.14; W 1.47 1.11 1.02; W -1.41 -0.64 -1.44; W -1.65 1.12 1.04; W 1.70 -0.63 -1.47; W 3.16 -1.06 0.84; W 0.23 -2.80 -2.12; W -0.48 1.32 3.25; W -1.24 -3.36 -0.05; W -3.06 1.58 -1.05; W -3.33 -1.09 0.97; W 0.17 -0.05 -3.69; W 3.28 1.59 -1.06; W 1.94 -3.30 -0.02; W 1.08 -0.86 3.65; W -1.32 3.77 -0.36; W -1.42 2.13 -3.19; W 1.87 3.74 -0.36; W 1.77 2.13 -3.19; W 0.76 -3.57 2.18; W -2.12 -0.85 3.63; W 0.78 3.54 2.35; W 2.70 1.28 3.22; W -2.95 -2.76 -2.09; W -2.99 -0.06 -3.70; W -2.43 -3.49 2.15; W -2.36 3.51 2.42; W -4.61 -0.62 -1.48; W 4.66 1.17 1.05; W 3.34 -0.06 -3.69; W -1.40 -2.22 -4.25; W -3.63 1.31 3.23; W 0.21 4.31 -2.64; W 1.78 -2.22 -4.26; W -0.66 -3.03 4.25; W -4.42 -3.34 -0.02; W 4.24 -0.87 3.58; W 1.01 1.87 5.32; W 3.91 3.53 2.36; W 2.51 -3.04 4.28; W -0.58 -0.34 5.85; W 0.18 2.67 -5.36; W -2.16 1.86 5.32; W 3.38 4.27 -2.64; W -1.40 0.49 -5.87; W 1.77 0.49 -5.87; W -0.64 4.01 4.73; W 4.93 2.11 -3.18; W 5.04 3.74 -0.37; W 2.59 -0.34 5.85; W -3.83 -3.03 4.25; W 0.19 -4.41 -4.79; W -4.56 -2.22 -4.26; W 0.20 -1.67 -6.43; W 2.53 4.01 4.71; W -2.99 2.67 -5.36; W 3.35 2.67 -5.36; W 0.98 -2.50 6.40; W -5.61 -3.46 2.17; W -3.76 -0.34 5.85; W 4.17 1.86 5.31; W -6.12 -2.75 -2.10; W -2.98 -4.40 -4.78; W -2.19 -2.50 6.39; W -2.97 -1.67 -6.43; W 3.37 -1.67 -6.43; W 4.93 0.49 -5.87; W -0.59 2.40 7.48; W 1.00 0.22 8.00; W -1.38 -3.85 -6.95; W 0.16 1.02 -8.03; W 1.78 -3.85 -6.95; W 6.55 4.28 -2.63; W 2.58 2.40 7.48; W -1.42 3.22 -7.51; W -2.18 0.22 8.00; W 0.98 4.57 6.91; W 1.75 3.22 -7.51; W 5.69 4.00 4.73; W -2.19 4.56 6.92; W -3.01 1.02 -8.03; W -5.35 -2.50 6.39; W 3.33 1.02 -8.03; W -1.34 -1.12 -8.63; W -0.60 -1.95 8.57; W 1.83 -1.12 -8.63; W -6.15 -4.40 -4.78; W 4.17 0.22 8.00; W 2.57 -1.95 8.57; W -4.55 -3.85 -6.96; W 4.15 4.56 6.92; W 4.92 3.22 -7.51; W -3.77 -1.95 8.57; W 0.27 -3.32 -9.07; W 5.75 2.40 7.48; W -4.51 -1.12 -8.63; W 0.98 -4.13 9.09; W -2.90 -3.32 -9.07; W 1.00 2.94 9.65; W -0.59 0.76 10.17; W -2.19 -4.13 9.09; W -2.17 2.94 9.65; W -1.54 1.58 -10.11; W 1.63 1.58 -10.11; W 0.10 3.76 -9.76; W 2.58 0.77 10.17; W 0.97 -1.40 10.73; W -3.75 0.77 10.17; W 4.17 2.94 9.65; W 3.27 3.76 -9.76; W 0.44 -0.67 -10.98; W -2.20 -1.40 10.73; W 4.80 1.58 -10.11; W -5.35 -4.13 9.09; W -2.73 -0.67 -10.98; W -6.07 -3.32 -9.07; W 3.61 -0.67 -10.98; W -1.10 -2.91 -11.18; W 2.07 -2.91 -11.18; W -0.62 -3.60 11.25; W -5.37 -1.40 10.73; W 2.55 -3.60 11.25; W 6.44 3.76 -9.76; W -4.27 -2.91 -11.18; W -0.54 3.50 11.84; W -0.31 1.71 -12.27; W -3.79 -3.60 11.25; W 1.07 1.30 12.29; W -2.10 1.30 12.29; W 2.63 3.50 11.85; W 2.86 1.71 -12.27; W -3.48 1.71 -12.27; W -0.69 -0.86 12.98; W 4.24 1.30 12.29; W 1.23 3.95 -12.47; W -1.94 3.95 -12.47; W 2.48 -0.86 12.98; W -3.86 -0.86 12.98; W 5.80 3.50 11.85; W 0.84 -3.04 13.32; W 4.40 3.95 -12.47; W -2.33 -3.04 13.32; W -5.50 -3.04 13.32"}, "run_times": ["relaxations with the learned potential PET-MAD, which propose the guest's sites, 4 runs (128 to 144 atoms): 81 to 217 s each on 16 vCPUs (AMD EPYC).", "r²SCAN relaxation, 14 runs (128 to 145 atoms): 126 to 1,640 s each on 8 vCPUs (AMD EPYC, AMD EPYC 9755, Intel Xeon).", "r²SCAN single point, with a search for lower electronic states, in the DFT code, 4 runs (128 to 144 atoms): 486 to 1,321 s each on 16 vCPUs (AMD EPYC, Intel Xeon).", "PBEsol stresses of the perfect crystal, for its lattice, in the DFT code (1 atoms): 4 s on 16 vCPUs (AMD EPYC).", "PBEsol single point, with a search for lower electronic states, in the DFT code, 5 runs (129 to 145 atoms): 17 to 53 s each on one H100.", "PBEsol single point, with a search for lower electronic states, in the DFT code (128 atoms): 142 s on 16 vCPUs (Intel Xeon).", "RPBE stresses of the perfect crystal, for its lattice, in the DFT code (1 atoms): 5 s on 16 vCPUs (AMD EPYC).", "RPBE single point, with a search for lower electronic states, in the DFT code, 6 runs (128 to 145 atoms): 15 to 43 s each on one H100.", "r²SCAN single point, with a search for lower electronic states, in the DFT code, 8 runs (144 to 145 atoms): 60 to 107 s each on one H100.", "r²SCAN relaxation, 5 runs (144 to 145 atoms): 19 to 41 s each on one H100."]}